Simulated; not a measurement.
{"material": "P2₁/c As₂Se₃(010) on P-43m Cu₃TaTe₄(110)", "family": "junctions of semiconductors and insulators", "design": {"substrate": "Cu3TaTe4", "film": "As2Se3", "fit": 1}, "method": "One abrupt interface between two stoichiometric slabs in vacuum, at 0 K, with the film strained to the substrate. Indices are on the axes of each space group's standard setting. Each crystal was relaxed beforehand in r²SCAN+rVV10 in VASP. The learned potential PET-MAD ranked its faces and endings, and with D3 chose the arrangement, and but for magnetic metals and some other magnets set the film's thinning and inner displacements and each slab's far face, which DFT holds as they are. r²SCAN+rVV10 in our DFT code (PAW, 480 eV, dipole correction) relaxed up to 6 Å on each side of the interface, and the same atoms of each slab alone, for up to three pairs of endings. The values are those of the pair with the highest work of separation less the cost of its two cuts, which is the potential's less what the bare slabs gain in DFT. Band edges are those of the unstrained bulk crystals in HSE06, plus any spin–orbit shift from r²SCAN in VASP, lined up by the atoms' potentials in each slab's middle, and followed to the interface along any field there.", "check_against_measurements": {"summary": "The valence offsets were compared with published measurements on 103 pairs, whatever face was measured, and the conduction offsets on 40, many of them derived from measured gaps. They were 0.91 and 0.93 eV off (root mean square). Half of the valence offsets were within 0.38 eV, but 19 missed by over 1 eV, and the worst by 3.9 eV. Sorted afterwards, those with a face that is said to be made neutral by a partly filled plane, or with a warning of a field, did no better than predicting no change, and those with a gap of over 6 eV were about 1.2 eV off. The work and the dipole are unchecked. About a fifth of the library was added after this comparison: most of its magnets, ordered alloys and semimetals, every crystal of over 24 atoms, and those with Pr, Nd or a noble gas.", "properties": {"valence offset": {"bar": "missed, with a mean error in a change of 0.92 eV, against a bar of 0.35 and 1.76 for predicting no change", "least_change_taken_as_resolved": "0.95 eV"}, "conduction offset": {"bar": "missed, with a mean error in a change of 0.70 eV, against a bar of 0.35 and 1.42 for predicting no change", "least_change_taken_as_resolved": "0.95 eV"}}}, "warnings": ["Nothing tests how far the two crystals would react in time, or whether this interface could be grown. Other faces, endings or oxygen contents can give very different values."], "caution": "Some of these results are doubtful; see the notes after them.", "substrate": {"formula": "Cu3TaTe4", "space_group": "P-43m", "lattice_lengths_A": [5.907, 5.907, 5.907], "face": "(110)", "cells_in_the_ending": 1, "outer_planes_before_relaxing": "CuTe, CuTaTe₂ at 2.2 Å (the cut goes through a plane of Cu₂Te₂, and leaves it partly filled, with CuTe)", "on_the_relaxed_bare_face": "each element's outermost atom lies at a depth of 0.0 Å for Te, 0.5 Å for Cu and 2.2 Å for Ta", "hse06_gap_eV": 1.63, "r2scan_rvv10_gap_without_spin_orbit_coupling_eV": 1.26, "spin_orbit_coupling_included": true, "bare_ionisation_energy_eV": 4.85, "bare_electron_affinity_eV": 3.22}, "film": {"formula": "As2Se3", "space_group": "P2_1/c", "lattice_lengths_A": [4.306, 9.982, 12.828], "face": "(010)", "cells_in_the_ending": 1, "outer_planes_before_relaxing": "Se₂, As₂Se at 1.0 Å, As₂Se at 2.2 Å, Se₂ at 3.0 Å", "on_the_relaxed_bare_face": "each element's outermost atom lies at a depth of 0.0 Å for Se and 0.9 Å for As", "note": "The lattice lengths are the unstrained crystal's, and the bare levels the strained film's.", "hse06_gap_eV": 1.96, "r2scan_rvv10_gap_without_spin_orbit_coupling_eV": 1.47, "spin_orbit_coupling_included": true, "bare_ionisation_energy_eV": 5.59, "bare_electron_affinity_eV": 3.63}, "fit": "2 cells of As₂Se₃(010) on 2 of Cu₃TaTe₄(110), with [100] along [1-10], in 98.7 Å² and 196 atoms; the film is strained by −2.3% and −3.3% in the plane and +1.8% along its normal", "values": {"valence_offset_eV": -0.99, "conduction_offset_eV": -0.66, "work_of_separation_J_per_m2": 0.45, "shortest_distance_across_A": 2.36, "interface_dipole_eV": -0.25, "alignment": "staggered (type II), with the lower conduction edge in As₂Se₃ and the higher valence edge in Cu₃TaTe₄"}, "standard_errors": {}, "definitions": {"valence_offset_eV": "The film's valence edge less the substrate's.", "conduction_offset_eV": "The film's conduction edge less the substrate's.", "work_of_separation_J_per_m2": "The energy to part the interface into two relaxed slabs, with the film still strained.", "shortest_distance_across_A": "The shortest distance between an atom of the substrate and one of the film.", "interface_dipole_eV": "How far joining raises the film's levels against the substrate's, from where a common vacuum level puts them."}, "search": ["the learned potential PET-MAD, with D3's dispersion, relaxed 32 placings, and has a work of separation of 0.52 J/m² for this one", "Cu₃TaTe₄ ends, before relaxing and in one cell of its face, in CuTe, CuTaTe₂ at 2.2 Å (the cut goes through a plane of Cu₂Te₂, and leaves it partly filled, with CuTe)", "As₂Se₃ ends, before relaxing and in one cell of its face, in Se₂, As₂Se at 1.0 Å, As₂Se at 2.2 Å, Se₂ at 3.0 Å"], "other_endings": [], "bonding": "shortest distance across 2.36 Å (Se–Cu, the film's atom first); contacts within 1.17 times their covalent radii and 0.7 Å of both atoms' shortest: Se–Cu 2.0 per nm² at 2.36–2.47 Å, As–Cu 1.0 per nm² at 2.39 Å", "structure": {"cell_A": [[0.0, 8.354, 0.0], [-11.815, 0.0, 0.0], [0.0, 0.0, 64.0]], "symbols": "Te Cu Cu Ta Te Te Te Cu Cu Te Cu Ta Te Te Te Cu Cu Te Cu Ta Te Te Te Cu Cu Te Cu Ta Te Te Te Cu Cu Te Cu Ta Te Te Te Cu Cu Te Cu Ta Te Te Cu Te Te Cu Cu Ta Te Te Te Cu Cu Te Cu Ta Te Te Te Cu Cu Te Cu Ta Te Te Te Cu Cu Te Cu Ta Te Te Te Cu Cu Te Cu Ta Te Te Te Cu Cu Te Cu Ta Te Te Cu Te Se Se As As Se Se As As Se Se Se Se As As Se Se As As Se Se Se Se As As Se Se As As Se Se Se Se As As Se Se As As Se Se Se Se As As Se Se As As Se Se Se Se As As Se Se As As Se Se Se Se As As Se Se As As Se Se Se Se As As Se Se As As Se Se Se Se As As Se Se As As Se Se Se Se As As Se Se As As Se Se", "substrate_atoms": 96, "positions_from_the_learned_potential_A": [[-1.4, 0.06, 6.85], [-2.77, 2.04, 7.38], [-5.9, 8.35, 9.04], [-2.95, 8.34, 9.04], [-4.53, 2.21, 9.12], [-4.45, 6.2, 8.98], [-1.43, 4.18, 11.06], [-2.99, 6.25, 11.12], [-2.93, 2.08, 11.16], [-1.42, 8.33, 11.21], [-5.91, 4.18, 13.22], [-2.95, 4.18, 13.22], [-4.48, 6.34, 13.22], [-4.48, 2.01, 13.22], [-1.42, 0.0, 15.24], [-2.95, 2.09, 15.31], [-2.95, 6.27, 15.31], [-1.42, 4.18, 15.39], [-5.91, 0.0, 17.4], [-2.95, 0.0, 17.4], [-4.48, 2.16, 17.4], [-4.48, 6.19, 17.4], [-1.42, 4.18, 19.42], [-2.95, 6.27, 19.49], [-2.95, 2.09, 19.49], [-1.42, 0.0, 19.56], [-5.91, 4.18, 21.58], [-2.95, 4.18, 21.58], [-4.48, 6.34, 21.58], [-4.48, 2.01, 21.58], [-1.42, 0.0, 23.59], [-2.95, 2.09, 23.67], [-2.95, 6.27, 23.67], [-1.42, 4.18, 23.74], [-5.91, 0.0, 25.76], [-2.95, 0.0, 25.76], [-4.48, 2.16, 25.76], [-4.48, 6.19, 25.76], [-1.41, 4.25, 27.62], [-2.97, 6.3, 27.82], [-2.9, 2.12, 27.81], [-1.41, 0.01, 27.92], [-5.81, 4.01, 29.76], [-2.89, 4.27, 29.83], [-4.62, 6.32, 29.83], [-4.21, 2.01, 30.03], [-3.16, 6.21, 31.92], [-1.27, 4.56, 31.86], [-7.31, 0.06, 6.85], [-8.68, 2.04, 7.38], [-11.8, 8.35, 9.04], [-8.86, 8.34, 9.04], [-10.43, 2.21, 9.12], [-10.35, 6.2, 8.98], [-7.33, 4.18, 11.06], [-8.9, 6.25, 11.12], [-8.84, 2.08, 11.16], [-7.33, 8.33, 11.21], [0.0, 4.18, 13.22], [-8.86, 4.18, 13.22], [-10.39, 6.34, 13.22], [-10.39, 2.01, 13.22], [-7.33, 0.0, 15.24], [-8.86, 2.09, 15.31], [-8.86, 6.27, 15.31], [-7.33, 4.18, 15.39], [0.0, 0.0, 17.4], [-8.86, 0.0, 17.4], [-10.39, 2.16, 17.4], [-10.39, 6.19, 17.4], [-7.33, 4.18, 19.42], [-8.86, 6.27, 19.49], [-8.86, 2.09, 19.49], [-7.33, 0.0, 19.56], [0.0, 4.18, 21.58], [-8.86, 4.18, 21.58], [-10.39, 6.34, 21.58], [-10.39, 2.01, 21.58], [-7.33, 0.0, 23.59], [-8.86, 2.09, 23.67], [-8.86, 6.27, 23.67], [-7.33, 4.18, 23.74], [0.0, 0.0, 25.76], [-8.86, 0.0, 25.76], [-10.39, 2.16, 25.76], [-10.39, 6.19, 25.76], [-7.34, 4.13, 27.67], [-8.85, 6.24, 27.9], [-8.9, 2.06, 27.84], [-7.34, 8.35, 27.92], [-11.7, 4.31, 29.71], [-8.78, 4.03, 29.9], [-10.11, 6.31, 30.25], [-10.47, 2.03, 29.88], [-9.18, 5.03, 32.47], [-7.15, 3.58, 31.92], [-9.91, 1.57, 57.15], [-4.67, 1.55, 56.95], [-11.58, 0.04, 56.28], [-3.01, 0.01, 56.09], [-7.25, 3.56, 56.07], [-1.35, 1.47, 55.08], [-8.91, 2.09, 55.05], [-5.69, 2.13, 54.87], [-10.57, 3.63, 54.21], [-4.0, 3.64, 53.97], [-7.55, 8.2, 52.1], [-1.0, 8.22, 51.79], [-5.86, 1.36, 51.2], [-2.65, 1.4, 50.95], [-10.22, 2.04, 50.99], [-4.32, 8.3, 49.94], [-8.56, 3.5, 49.97], [-11.77, 3.45, 49.72], [-6.91, 1.96, 49.14], [-1.64, 1.94, 48.83], [-9.86, 1.75, 47.02], [-4.6, 1.74, 46.7], [-11.55, 0.24, 46.13], [-2.95, 0.2, 45.88], [-7.19, 3.74, 45.91], [-1.28, 1.66, 44.87], [-8.85, 2.27, 44.9], [-5.64, 2.33, 44.64], [-10.51, 3.81, 44.07], [-3.95, 3.84, 43.75], [-7.55, 8.2, 41.94], [-1.0, 8.22, 41.63], [-5.86, 1.36, 41.05], [-2.65, 1.4, 40.8], [-10.22, 2.04, 40.83], [-4.32, 8.3, 39.78], [-8.56, 3.5, 39.81], [-11.77, 3.45, 39.57], [-6.91, 1.96, 38.98], [-1.64, 1.94, 38.67], [-9.83, 1.52, 36.77], [-4.69, 1.31, 36.55], [-11.6, 0.09, 35.94], [-2.99, 8.25, 35.61], [-7.24, 3.55, 35.72], [-1.37, 1.49, 34.72], [-8.83, 2.05, 34.64], [-5.68, 2.13, 34.51], [-10.59, 3.47, 33.74], [-3.91, 3.6, 33.73], [-9.91, 5.74, 57.15], [-4.67, 5.73, 56.95], [-11.58, 4.21, 56.28], [-3.01, 4.19, 56.09], [-7.25, 7.73, 56.07], [-1.35, 5.65, 55.08], [-8.91, 6.26, 55.05], [-5.69, 6.31, 54.87], [-10.57, 7.81, 54.21], [-4.0, 7.82, 53.97], [-7.55, 4.03, 52.1], [-1.0, 4.04, 51.79], [-5.86, 5.54, 51.2], [-2.65, 5.58, 50.95], [-10.22, 6.22, 50.99], [-4.32, 4.12, 49.94], [-8.56, 7.68, 49.97], [-11.77, 7.63, 49.72], [-6.91, 6.14, 49.14], [-1.64, 6.11, 48.83], [-9.86, 5.93, 47.02], [-4.6, 5.91, 46.7], [-11.55, 4.42, 46.13], [-2.95, 4.37, 45.88], [-7.19, 7.92, 45.91], [-1.28, 5.83, 44.87], [-8.85, 6.45, 44.9], [-5.64, 6.51, 44.64], [-10.51, 7.99, 44.07], [-3.95, 8.02, 43.75], [-7.55, 4.03, 41.94], [-1.0, 4.04, 41.63], [-5.86, 5.54, 41.05], [-2.65, 5.58, 40.8], [-10.22, 6.22, 40.83], [-4.32, 4.12, 39.78], [-8.56, 7.68, 39.81], [-11.77, 7.63, 39.57], [-6.91, 6.14, 38.98], [-1.64, 6.11, 38.67], [-9.78, 5.69, 36.59], [-4.7, 5.75, 36.53], [-11.49, 4.14, 35.94], [-3.02, 4.11, 35.91], [-7.22, 7.69, 35.43], [-1.33, 5.64, 35.08], [-8.99, 6.42, 34.42], [-5.66, 6.13, 34.37], [-10.7, 7.94, 33.77], [-4.05, 7.79, 33.42]], "relaxed_positions_A": [[-1.4, 0.06, 6.85], [-2.77, 2.04, 7.38], [-5.9, 8.35, 9.04], [-2.95, 8.34, 9.04], [-4.53, 2.21, 9.12], [-4.45, 6.2, 8.98], [-1.43, 4.18, 11.06], [-2.99, 6.25, 11.12], [-2.93, 2.08, 11.16], [-1.42, 8.33, 11.21], [-5.91, 4.18, 13.22], [-2.95, 4.18, 13.22], [-4.48, 6.34, 13.22], [-4.48, 2.01, 13.22], [-1.42, 0.0, 15.24], [-2.95, 2.09, 15.31], [-2.95, 6.27, 15.31], [-1.42, 4.18, 15.39], [-5.91, 0.0, 17.4], [-2.95, 0.0, 17.4], [-4.48, 2.16, 17.4], [-4.48, 6.19, 17.4], [-1.42, 4.18, 19.42], [-2.95, 6.27, 19.49], [-2.95, 2.09, 19.49], [-1.42, 0.0, 19.56], [-5.91, 4.18, 21.58], [-2.95, 4.18, 21.58], [-4.48, 6.34, 21.58], [-4.48, 2.01, 21.58], [-1.42, 0.0, 23.59], [-2.95, 2.09, 23.67], [-2.95, 6.27, 23.67], [-1.42, 4.18, 23.74], [-5.91, 0.0, 25.76], [-2.95, 0.0, 25.76], [-4.48, 2.16, 25.76], [-4.48, 6.19, 25.76], [-1.4, 4.25, 27.63], [-2.97, 6.31, 27.82], [-2.89, 2.12, 27.8], [-1.41, 0.01, 27.92], [-5.82, 4.04, 29.77], [-2.92, 4.28, 29.8], [-4.63, 6.34, 29.84], [-4.24, 2.02, 30.0], [-3.14, 6.22, 31.89], [-1.33, 4.49, 31.86], [-7.31, 0.06, 6.85], [-8.68, 2.04, 7.38], [-11.8, 8.35, 9.04], [-8.86, 8.34, 9.04], [-10.43, 2.21, 9.12], [-10.35, 6.2, 8.98], [-7.33, 4.18, 11.06], [-8.9, 6.25, 11.12], [-8.84, 2.08, 11.16], [-7.33, 8.33, 11.21], [0.0, 4.18, 13.22], [-8.86, 4.18, 13.22], [-10.39, 6.34, 13.22], [-10.39, 2.01, 13.22], [-7.33, 0.0, 15.24], [-8.86, 2.09, 15.31], [-8.86, 6.27, 15.31], [-7.33, 4.18, 15.39], [0.0, 0.0, 17.4], [-8.86, 0.0, 17.4], [-10.39, 2.16, 17.4], [-10.39, 6.19, 17.4], [-7.33, 4.18, 19.42], [-8.86, 6.27, 19.49], [-8.86, 2.09, 19.49], [-7.33, 0.0, 19.56], [0.0, 4.18, 21.58], [-8.86, 4.18, 21.58], [-10.39, 6.34, 21.58], [-10.39, 2.01, 21.58], [-7.33, 0.0, 23.59], [-8.86, 2.09, 23.67], [-8.86, 6.27, 23.67], [-7.33, 4.18, 23.74], [0.0, 0.0, 25.76], [-8.86, 0.0, 25.76], [-10.39, 2.16, 25.76], [-10.39, 6.19, 25.76], [-7.34, 4.12, 27.69], [-8.82, 6.24, 27.89], [-8.9, 2.06, 27.84], [-7.33, 8.36, 27.92], [-11.71, 4.3, 29.74], [-8.8, 4.01, 29.91], [-10.12, 6.3, 30.23], [-10.48, 2.02, 29.89], [-9.2, 5.06, 32.46], [-7.17, 3.59, 31.93], [-9.95, 1.51, 57.15], [-4.72, 1.49, 56.94], [-11.63, -0.02, 56.28], [-3.05, -0.05, 56.08], [-7.3, 3.5, 56.06], [-1.4, 1.41, 55.07], [-8.96, 2.02, 55.04], [-5.74, 2.07, 54.87], [-10.62, 3.57, 54.2], [-4.05, 3.58, 53.97], [-7.6, 8.14, 52.1], [-1.05, 8.16, 51.78], [-5.91, 1.3, 51.2], [-2.69, 1.34, 50.95], [-10.27, 1.98, 50.98], [-4.36, 8.24, 49.93], [-8.61, 3.44, 49.96], [-11.81, 3.39, 49.72], [-6.96, 1.9, 49.13], [-1.68, 1.88, 48.82], [-9.91, 1.69, 47.02], [-4.64, 1.67, 46.7], [-11.6, 0.18, 46.12], [-2.99, 0.14, 45.87], [-7.24, 3.68, 45.9], [-1.33, 1.59, 44.86], [-8.9, 2.21, 44.89], [-5.69, 2.27, 44.63], [-10.55, 3.75, 44.06], [-4.0, 3.78, 43.74], [-7.6, 8.14, 41.94], [-1.05, 8.16, 41.63], [-5.91, 1.3, 41.04], [-2.69, 1.34, 40.79], [-10.27, 1.98, 40.82], [-4.36, 8.24, 39.78], [-8.61, 3.44, 39.81], [-11.81, 3.39, 39.56], [-6.96, 1.9, 38.98], [-1.68, 1.88, 38.66], [-9.81, 1.52, 36.78], [-4.69, 1.33, 36.56], [-11.6, 0.11, 35.94], [-2.99, 8.27, 35.64], [-7.23, 3.55, 35.74], [-1.38, 1.5, 34.71], [-8.82, 2.08, 34.65], [-5.68, 2.13, 34.51], [-10.6, 3.5, 33.75], [-3.93, 3.59, 33.74], [-9.95, 5.68, 57.15], [-4.72, 5.66, 56.94], [-11.63, 4.15, 56.28], [-3.05, 4.13, 56.08], [-7.3, 7.67, 56.06], [-1.4, 5.59, 55.07], [-8.96, 6.2, 55.04], [-5.74, 6.25, 54.87], [-10.62, 7.74, 54.2], [-4.05, 7.76, 53.97], [-7.6, 3.97, 52.1], [-1.05, 3.98, 51.78], [-5.91, 5.47, 51.2], [-2.69, 5.52, 50.95], [-10.27, 6.16, 50.98], [-4.36, 4.06, 49.93], [-8.61, 7.62, 49.96], [-11.81, 7.57, 49.72], [-6.96, 6.08, 49.13], [-1.68, 6.05, 48.82], [-9.91, 5.87, 47.02], [-4.64, 5.85, 46.7], [-11.6, 4.36, 46.12], [-2.99, 4.31, 45.87], [-7.24, 7.86, 45.9], [-1.33, 5.77, 44.86], [-8.9, 6.39, 44.89], [-5.69, 6.45, 44.63], [-10.55, 7.93, 44.06], [-4.0, 7.96, 43.74], [-7.6, 3.97, 41.94], [-1.05, 3.98, 41.63], [-5.91, 5.47, 41.04], [-2.69, 5.52, 40.79], [-10.27, 6.16, 40.82], [-4.36, 4.06, 39.78], [-8.61, 7.62, 39.81], [-11.81, 7.57, 39.56], [-6.96, 6.08, 38.98], [-1.68, 6.05, 38.66], [-9.76, 5.7, 36.58], [-4.7, 5.76, 36.52], [-11.49, 4.14, 35.95], [-3.03, 4.11, 35.94], [-7.21, 7.66, 35.47], [-1.33, 5.62, 35.09], [-8.98, 6.41, 34.42], [-5.63, 6.15, 34.34], [-10.71, 7.93, 33.79], [-4.0, 7.8, 33.41]], "largest_force_eV_per_A": 0.034}, "notes_on_the_results": {"warnings": ["Cu₃TaTe₄'s bare levels, and so the dipole, are those of its partly filled plane, and may be far from a real surface's. So may the line-up, where the crystals hardly bond.", "The joined cell has rearranged, moving an atom of Cu in Cu₃TaTe₄ by 1.3 Å, and another search could end elsewhere."]}, "run_times": ["structure search with the learned potential PET-MAD and D3 (196 atoms): 397 s on 16 vCPUs (AMD EPYC).", "r²SCAN+rVV10 potentials and edges of a bulk crystal in our DFT code, 2 runs (8 to 20 atoms): 7 to 8 s each on 16 vCPUs (AMD EPYC).", "HSE06 band edges of a bulk crystal in our DFT code, 2 runs (8 to 20 atoms): 18 to 35 s each on 16 vCPUs (AMD EPYC).", "r²SCAN+rVV10 relaxation of a slab in our DFT code, 3 runs (96 to 196 atoms): 160 to 1,299 s each on 16 vCPUs (Intel Xeon).", "r²SCAN+rVV10 single point of a slab in our DFT code, 3 runs (96 to 196 atoms): 95 to 609 s each on 16 vCPUs (Intel Xeon)."]}